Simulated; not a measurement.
{"material": "P6₃/mmc Ho(10-10) on P6₃/mmc InGaO₃(0001)", "family": "metals on semiconductors and insulators", "design": {"substrate": "InGaO3", "film": "Ho", "fit": 1}, "method": "Our DFT code. r²SCAN+rVV10 with PAW at 480 eV and a dipole correction, on two stoichiometric slabs that meet at one interface, in vacuum. A metal's slab is about 12 Å thick, and another's about 18 to 22 Å, or less in the densest crystals. The learned potential PET-MAD, with D3, thins the strained film, relaxes each slab's far face, and searches the placings of a few stored endings. It moves a magnetic metal, and some other magnets, only as a whole, and those thin as a usual metal does. For up to three pairs of endings, DFT then relaxes up to 6 Å on each side of the interface, with the rest of the film rigid, and the same atoms of each slab alone. The values are those of the pair with the highest work of separation less the cost of its two cuts, which is the potential's less what the bare slabs gain in DFT. Band edges are the unstrained bulk crystals' in HSE06, plus spin–orbit shifts from r²SCAN in VASP where an element is as heavy as Cu (in a magnet, only with Se, Br, Te or I). They are lined up by the atoms' potentials in each slab's middle, and followed to the interface along any field there. Where a metal's carriers enter r²SCAN's own bands, they are read just behind the relaxed atoms. The crystals were relaxed once beforehand in VASP's r²SCAN+rVV10, and PET-MAD ranked their faces.", "check_against_measurements": {"summary": "The barriers were compared with published measurements on 249 pairs, whatever face was measured and with a pair's two barriers related by its measured gap, and were 0.45 eV off for electrons and 0.53 for holes (root mean square), with the largest misses on wide gaps. Their differences between two substrates under one metal beat predicting none, though for electrons only narrowly without the gaps of over 5 eV, but those between two metals on one substrate didn't: they were 0.44 eV off against 0.38, though 70% of those measured at 0.2 eV or more had the right sign. The works were compared with those of 62 pairs, mostly from liquid drops on ceramics or glass and then raised by 28% (the median by which the solid metals' calculated surface energies exceed their liquids' measured surface tensions), and were 0.76 J/m² too high on average, most of all on nitrides, SiC and diamond, and their differences were worse than predicting none (1.04 against 0.54 J/m²). The dipole is unchecked. Where two metals' barriers were calculated to differ by 0.65 eV or more, the measured difference was typically a third of that, so a ranking of metals is the calculation's, and may not hold in real contacts. The 25 electron barriers that were calculated at 0.6 eV or less, with 1.5 eV or more for holes, were 0.5 eV too low on average. About a fifth of the library was added after this comparison: most of its magnets, ordered alloys and semimetals, every crystal of over 24 atoms, and those with Pr, Nd or a noble gas. Eleven electron barriers with those metals, seven of them Cr's, were then 0.77 eV off, or 0.43 without Cr on BN, which was 2.2 eV too low. Three more were stopped unfinished.", "properties": {"electron barrier": {"bar": "missed, with an error in a change of substrate of 0.63 eV, against a bar of 0.40 and 1.31 for predicting no change", "least_change_taken_as_resolved": "0.65 eV"}, "hole barrier": {"bar": "missed, with an error in a change of substrate of 0.80 eV, against a bar of 0.40 and 1.71 for predicting no change", "least_change_taken_as_resolved": "0.8 eV"}}, "failed": {"a barrier's change between two metals on one substrate": "an error of 0.44 eV, against a bar of 0.40 and 0.38 for predicting no change", "work of separation": "an error in a change of 1.04 J/m², against a bar of 0.45 and 0.54 for predicting no change"}}, "known_limit": "Against measurements of liquid metals on crystals with a gap, this method's works of separation did worse than predicting no change. They are those of ideal, clean faces, and can be many times the measured ones, above all on diamond, SiC and nitrides. Where our DFT code holds a lanthanide's 4f shell in the core, it uses pslibrary's PAW files with an added f projector. That projector was set by agreement with VASP, so a repeat in VASP isn't wholly independent.", "no_result": "In the learned potential PET-MAD the two crystals' atoms mix at once, so the search found no abrupt interface.", "run_times": ["HSE06 band edges of a bulk crystal in our DFT code (10 atoms): 8 s on 16 vCPUs (AMD EPYC).", "r²SCAN+rVV10 potentials and edges of a bulk crystal in our DFT code (10 atoms): 6 s on 16 vCPUs (AMD EPYC)."]}